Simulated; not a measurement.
{"reaction": "CoCl2 + SiF2 → Co(SiClF2)Cl", "what": "Insertion in the gas: SiF2 inserts into the Co–Cl bond.", "about": "One reaction of two uncharged molecules in the gas. The first is a precursor for atomic layer or chemical vapour deposition, a fragment of one or the product of its earlier exchanges, and the other a co-reactant, etchant, by-product or radical that it may meet. Such reactions run where doses overlap, and are only analogues of those on a surface. The reaction was listed by rule, so the same pair may react faster in another way, and its molecules may never have been made. Each is taken as a monomer, though some, such as BH3 and many of Al's, dimerise. Formulas show which atoms are joined, and no multiple bonds.", "method": {"program": "PySCF 2.15.1, in Gaussian basis sets with density fitting. Elements beyond Kr have scalar-relativistic core potentials, and lighter ones no relativity.", "search": "The learned potential OrbMol-v2 searched each molecule's shapes, conformers and spins. It sought the path from random guesses with the bonds half made, and by drawing the free molecules together, and followed each saddle down on both sides. Isomers of one complex are taken to interconvert freely.", "structures": "The lowest few forms of each molecule and the lowest path's saddles were relaxed in ωB97X-D3(BJ), in def2-TZVP with def2-SVP on C and H. So were that path's intermediates, and the reactants' complex and the deepest one where the potential binds them by over 34 kJ/mol, in one whole spin. That functional also gave the harmonic vibrations (by finite differences), the dipoles, the Mayer bond orders and the Hirshfeld charges, whose free atoms are spherical, spin-restricted Hartree–Fock ones.", "energies": "Single points on those structures in def2-TZVPD, with no counterpoise correction. ωB97M-V is the main method, and each molecule has the spin that is lowest in it. Open shells are unrestricted, and so is a singlet saddle, pair's complex or molecule with a partly filled d shell, where ωB97X-D3(BJ) finds that lower. Those states were tested for stability only in that functional, from which the others start. The d⁰ molecules of Cr, Ru and Os were tested too, unless a doubt says otherwise, but are taken as open shells only where all four functionals prefer that by 8 kJ/mol or more, since exact exchange favours it. Other singlet molecules are restricted and untested. r²SCAN has no exact exchange, and usually puts barriers too low. Spin–orbit coupling is left out, but for the levels of free O, OH and halogen atoms, which are from separate first-order PBE0 runs in our DFT code.", "CCSD(T)": "On restricted Hartree–Fock orbitals with a frozen core, in def2-TZVPP, plus MP2's change on going to def2-QZVPP. It isn't extrapolated to a complete basis. Transition metals' outer s and p shells, and the d shells of Ga to Br and In to I, are correlated in these valence bases with no counterpoise correction, which overbinds their saddles and complexes (by up to 26 kJ/mol, or 39%, in a few tests in MP2).", "thermal_terms": "Ideal gases at 1 bar, of rigid rotors with unscaled harmonic vibrations, each in one conformer. The entropy of modes under about 100 cm⁻¹ is damped by Grimme's formula. All the methods share these terms.", "rates": "Transition-state theory from the free reactants over each saddle, with Eckart's tunnelling. That is in series with their meeting, as hard spheres 5 Å across, and with the products' parting, by detailed balance with such a meeting (or for a single product, with its falling apart at kT/h). They're forward rates, in the limit of high pressure, with any complex in a steady state. An error of 10 kJ/mol changes one eightfold at 300 °C. The shared entropies' error can be tenfold too, and isn't in the spread."}, "known_errors": ["Against measurements on small molecules, ωB97M-V missed three of our five marks. Its reaction enthalpies are off by 7 kJ/mol on average (8%) in 27 cases with no transition metal, which passed, and by 20 (24%) in 14 with one, which missed. Its 16 rates of abstraction are off threefold on average, which passed. Its 12 other rates are off twentyfold, and their changes between like cases by 106%, which missed. The worst are its only two of transition metals: Ti(NMe2)4 with NH3 is ten million times too slow, for no known reason, and Fe(CO)4 with H2, which changes spin, 20,000 times too fast. Its 20 activation energies are off by 7 kJ/mol (42%), which missed. In that order CCSD(T), which lacks that Ti case, is off by 6%, 16%, elevenfold, eightfold and 21%. Four more cases have no calculated rate. Nearly all the rates are of silanes and germanes, and none is of Mo, W, Ru, Rh or Ir, nor of an exchange between centres, a silylation, an addition to an oxo or a transfer of O.", "In 47 random cases with a rate, most of them small, a separate search from other random starts gave one over ten times higher in 1 (2%), by 300,000 times, and over ten times lower in 2.", "DFT refines only the potential's lowest saddle for a stage, unless that fails. "], "molecules": {"CoCl2": {"spin": "quartet", "reacting_bonds": ["Co–Cl 2.09 Å, order 1.13"], "charges_e": ["Co +0.44"], "dipole_D": 0.0, "symmetry_number": 2}, "SiF2": {"spin": "singlet", "dipole_D": 1.09, "symmetry_number": 2}, "Co(SiClF2)Cl": {"spin": "quartet", "other_spins_over_it_kJ_mol": {"doublet": {"ωB97M-V": 30.6, "PW6B95-D3(BJ)": 25.1, "PBE0-D3(BJ)": 38.9, "r²SCAN-D4": -8.0}}, "reacting_bonds": ["Co–Si 2.40 Å, order 0.94", "Si–Cl 2.05 Å, order 1.17"], "charges_e": ["Co +0.48", "Si +0.33"], "dipole_D": 0.88, "symmetry_number": 1}}, "the_parted_bond_in_the_product": "Co–Cl 3.67 Å, order 0.04", "reaction_enthalpy_at_298_K_kJ_mol": {"ωB97M-V": -78.2, "PW6B95-D3(BJ)": -88.8, "PBE0-D3(BJ)": -106.0, "r²SCAN-D4": -101.4, "CCSD(T)": -87.3, "range": "27.8 kJ/mol, 30% of their mean size", "signs": "agree"}, "of_which_zero_point_kJ_mol": 6.9, "reaction_entropy_at_298_K_J_mol_K": -141.5, "ωB97M-V_reaction_free_energy_at_1_bar_kJ_mol": {"100 °C": -25.0, "200 °C": -10.4, "300 °C": 4.0, "400 °C": 18.4}, "paths": [{"whole_spin": "quartet", "tries": 192, "path": "The lowest found. A lower one may exist.", "stages": [{"no_barrier": "On the potential the free reactants can fall together into an intermediate with both the old and the new bonds with no barrier. ωB97X-D3(BJ) single points at 19 places on that approach, from +5 to -113 kJ/mol over those molecules in their lowest spins, show none over 4 kJ/mol, though one between two of them wouldn't show, and that functional and basis tend to bind more than ωB97M-V does."}, {"saddle_between": "an intermediate with both the old and the new bonds and the product, by descents in DFT", "imaginary_mode_cm-1": "99i", "enthalpy_over_the_free_reactants_at_298_K_kJ_mol": {"ωB97M-V": -71.9, "PW6B95-D3(BJ)": -87.6, "PBE0-D3(BJ)": -100.0, "r²SCAN-D4": -106.8, "CCSD(T)": -78.9, "range": "34.9 kJ/mol, 39% of their mean size", "signs": "agree"}, "of_which_zero_point_kJ_mol": 5.6, "entropy_at_298_K_J_mol_K": -153.3, "parting": ["Co–Cl 2.65 Å, order 0.30"], "forming": ["Co–Si 2.32 Å, order 0.91", "Si–Cl 2.15 Å, order 0.92"], "charge_on_the_first_reactants_atoms_e": 0.02, "spin_on_them": 2.91, "structure_Å": "Co 0.00 0.00 0.00; Cl 1.08 1.39 1.21; Cl -2.45 -0.97 -0.24; F -0.73 -3.15 -1.38; Si -0.82 -1.57 -1.51; F -1.30 -1.30 -3.00"}], "lowest_complexes_found": [{"what": "an intermediate with both the old and the new bonds", "enthalpy_over_the_free_reactants_at_298_K_kJ_mol": {"ωB97M-V": -72.2, "PW6B95-D3(BJ)": -88.7, "PBE0-D3(BJ)": -99.4, "r²SCAN-D4": -109.1, "range": "36.9 kJ/mol, 40% of their mean size", "signs": "agree"}, "entropy_at_298_K_J_mol_K": -140.1, "parting": ["Co–Cl 2.41 Å, order 0.47"], "forming": ["Co–Si 2.32 Å, order 0.85", "Si–Cl 2.22 Å, order 0.77"], "charge_on_the_first_reactants_atoms_e": 0.0, "spin_on_them": 2.85}, {"what": "the reactants' complex", "enthalpy_over_the_free_reactants_at_298_K_kJ_mol": {"ωB97M-V": -57.5, "PW6B95-D3(BJ)": -60.7, "PBE0-D3(BJ)": -61.2, "r²SCAN-D4": -61.9, "range": "4.4 kJ/mol, 7% of their mean size", "signs": "agree"}, "entropy_at_298_K_J_mol_K": -130.0, "parting": ["Co–Cl 2.24 Å, order 0.70"], "forming": ["Co–Si 3.07 Å, order 0.04", "Si–Cl 2.48 Å, order 0.49"], "other_bonds_between_the_two": ["Co–F 2.02 Å, order 0.29"], "charge_on_the_first_reactants_atoms_e": 0.07, "spin_on_them": 2.94}]}], "rates": {"°C": [100, 200, 300, 400], "log10_rate_constant_cm3_per_molecule_and_s": {"ωB97M-V": [-9.5, -9.4, -9.4, -9.4], "PW6B95-D3(BJ)": [-9.5, -9.4, -9.4, -9.4], "PBE0-D3(BJ)": [-9.5, -9.4, -9.4, -9.3], "r²SCAN-D4": [-9.5, -9.4, -9.4, -9.3], "CCSD(T)": [-9.5, -9.4, -9.4, -9.4], "range": [0.0, 0.0, 0.0, 0.1]}, "ωB97M-V_log10_chance_per_collision": [0.0, 0.0, 0.0, -0.1], "ωB97M-V_limited_at_300_°C_by": "the reactants' meeting, so this is only a ceiling, and the need to line up can make the real rate far lower", "ωB97M-V_tunnelling_factor_at_the_highest_saddle": [1.0, 1.0, 1.0, 1.0]}, "doubts": ["A single product has to lose its energy in collisions, so at a reactor's low pressure the rate can be far lower, or the product may fall apart in another way.", "Some of these results are doubtful; see the notes after them."], "notes_on_the_results": {"doubts": ["Co(SiClF2)Cl is lower as a doublet in r²SCAN-D4 (8 kJ/mol), but every method's values are for the quartet.", "Its highest saddle lies below the free reactants in electronic energy, where transition-state theory overstates the rate."]}, "run_times": ["search over shapes, conformers and spins, with the learned potential OrbMol-v2, 3 runs (3 to 6 atoms): 10 to 28 s each on 4 vCPUs (AMD EPYC, Intel Xeon).", "ωB97X-D3(BJ) relaxations and vibrations, and single points in four functionals, in PySCF, 2 runs (3 to 6 atoms): 1,022 to 8,085 s each on 16 vCPUs (AMD EPYC).", "ωB97X-D3(BJ) relaxations and vibrations, and single points in four functionals, in PySCF (3 atoms): 40 s on 4 vCPUs (AMD EPYC).", "search for a reaction's path, with the learned potential OrbMol-v2, 2 runs (6 atoms): 109 to 181 s each on 16 vCPUs (AMD EPYC).", "ωB97X-D3(BJ) single points along a path, in PySCF (6 atoms): 2,203 s on 8 vCPUs (AMD EPYC).", "ωB97X-D3(BJ) saddle search and vibrations, and single points in four functionals, in PySCF (6 atoms): 2,302 s on 8 vCPUs (AMD EPYC).", "ωB97X-D3(BJ) relaxation of a complex, its vibrations, and single points in four functionals, in PySCF, 2 runs (6 atoms): 1,560 to 1,611 s each on 8 vCPUs (AMD EPYC, Intel Xeon).", "CCSD(T) in a triple-zeta basis, and MP2 in that and a quadruple-zeta one, in PySCF, 2 runs (6 atoms): 2,823 to 4,545 s each on 16 vCPUs (AMD EPYC).", "CCSD(T) in a triple-zeta basis, and MP2 in that and a quadruple-zeta one, in PySCF (3 atoms): 379 s on 8 vCPUs (AMD EPYC).", "CCSD(T) in a triple-zeta basis, and MP2 in that and a quadruple-zeta one, in PySCF (3 atoms): 43 s on 4 vCPUs (AMD EPYC)."]}